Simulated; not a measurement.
{"property": "how strain changes a point defect's energies", "host": "silicon", "formula": "Si", "defect": "Ga on a site of Si paired with an interstitial Ni", "symbol": "Ga_Si–Ni_i", "method": "Plane-wave PAW DFT, in a supercell of 256 sites with one k-point away from Γ, Gaussian smearing of 0.01 eV and no symmetry, at 0 K and without vibrations, dispersion or spin–orbit coupling. Each charge starts from its own lowest site, structure and spin, which a search of many sites, rebonded shapes and random moves had found in r²SCAN and HSE06, without strain and with an older build. HSE06 relaxed the atoms to 0.005 eV/Å without strain, and to 0.01 at each strain of the series. DD-r²SCAN and r²SCAN each moved the atoms again, without strain. Each method has its own lattice and elastic constants, and its cutoff's middle is 390 eV in HSE06, 570 eV in DD-r²SCAN and 570 eV in r²SCAN. DD-r²SCAN is a dielectric-dependent global hybrid on r²SCAN, whose 8.5% of exact exchange is the inverse of r²SCAN's optical permittivity. G₀W₀ gives only the slope of the host's gap, on r²SCAN's orbitals and lattice and among 6×6×6 k-points, and warned that its gap or screening isn't converged. Each relaxed cell was searched for lower electronic states, with an open shell's net spin held. A strained one starts from the unstrained structure and magnetic order, so another form may come lower under strain. Dipoles come from the stress less the perfect supercell's, averaged over the defect's own symmetry. Charged formation energies have Kumagai and Oba's correction, with r²SCAN's static permittivity and its slope in the strain. Their dipoles take the band edge's own slope, in place of the program's estimated offset.", "known_error": "Against measurements, and as a share of their mean size, HSE06 missed the volumes of 12 dopants in Si, Ge, GaAs and diamond by 20% on average, the pressure shifts of 16 levels in Si, Ge, GaAs and InP by 19%, and the traceless dipoles of 6 defects in Si and diamond by 26%, with every clear sign right. Most of those levels' shifts are largely the band's own. No other host was checked, and so no oxide or nitride.", "definitions": "Strain and stress are positive in tension. The conventional cell's a lies along x and its b in the plane of x and y, and tensors are listed as xx, yy, zz, yz, xz and xy. The elastic dipole is minus the formation energy's slope in the strain, with the atoms' chemical potentials fixed. The relaxation volume is that energy's slope in the pressure, where 1 Å³ is 6.24 meV/GPa. It's the crystal's change of volume at a fixed number of sites. An atom's listed neighbours are only its nearest, and may leave out bonds that are over about a tenth longer. A charged defect's values depend on where its electrons go, and have the Fermi level tied to the valence band's top unless they name the conduction band. Where a strain splits either edge, dipoles and slopes take its mean, while the series takes the highest valence state and the lowest conduction one. Under biaxial strain the crystal is a film on the named plane with a free face, and under uniaxial stress a bar along the named direction with free sides, both by linear elasticity. Slopes are for the printed orientation under each equivalent plane or direction. The series takes at each sign the one that lowers the energy most, as if the defect could turn. Each charge is oriented and turned by itself, so the difference of two charges' printed slopes needn't be a level's.", "notes": [], "host_crystal": {"space_group": "Fd-3m", "a_b_c_Å": {"HSE06": [5.439, 5.439, 5.439], "DD-r²SCAN": [5.438, 5.438, 5.438], "r²SCAN": [5.444, 5.444, 5.444]}, "volume_per_atom_Å3": {"HSE06": 20.11, "DD-r²SCAN": 20.1, "r²SCAN": 20.17}, "bulk_modulus_GPa": {"HSE06": 98, "DD-r²SCAN": 99, "r²SCAN": 97}, "elastic_constants_in_HSE06_GPa": {"C11": 169, "C12": 63, "C44": 81}, "band_gap_eV": {"HSE06": 1.14, "DD-r²SCAN": 1.13, "r²SCAN": 0.77}, "gap_under_pressure_meV_per_GPa": {"HSE06": -17.8, "DD-r²SCAN": -17.0, "r²SCAN": -17.7, "G₀W₀": -15.4}, "dipole_to_add_per_unit_charge_for_the_conduction_band_in_HSE06_eV": [-1.7, -1.7, -1.7, 0.0, 0.0, 0.0]}, "states": [{"charge": 0, "net_spin_μB": 1, "structure_in_HSE06": {"point_group_within_0.04_Å": "m", "in_words": "One Ni lies between the sites, with 5 Si at 2.30 to 2.36 Å and 1 Ga at 2.37 Å. One Ga has 2 Si at 2.36 to 2.38 Å, 1 Ni at 2.37 Å and 2 Si at 2.55 Å, and lies on a site of Si, which in the perfect crystal has 4 neighbours at a mean 2.35 Å. The largest moments, in μB, are 0.51 on Ni.", "nearest_atoms_Å": ["Ni -0.34 -0.34 1.08", "Ga 0.34 0.34 -1.08", "Si -1.03 -1.03 3.17", "Si -1.09 1.77 0.47", "Si 1.77 -1.09 0.47", "Si -2.48 0.37 1.77", "Si 1.75 1.75 -2.35", "Si 0.37 -2.48 1.77", "Si -1.07 -1.07 -2.37"]}, "Bader_charges_and_volumes_in_HSE06": "Ni -0.15 e and 13.8 Å³; Ga +0.28 e and 17.8 Å³", "elastic_dipole_eV": {"HSE06": [5.7, 5.7, 7.7, 0.8, 0.8, 2.2], "DD-r²SCAN": [4.8, 4.8, 7.2, 1.1, 1.1, 3.0], "r²SCAN": [4.5, 4.5, 7.0, 1.2, 1.2, 3.4]}, "relaxation_volume_Å3": {"HSE06": 10.4, "DD-r²SCAN": 9.1, "r²SCAN": 8.8}, "slopes_of_the_formation_energy": {"meV_per_%_of_biaxial_strain": {"(0 0 1)": {"HSE06": -58, "DD-r²SCAN": -44, "r²SCAN": -38}, "(0 1 0), (1 0 0)": {"HSE06": -92, "DD-r²SCAN": -85, "r²SCAN": -82}}, "meV_per_%_of_strain_under_uniaxial_stress": {"[1 1 0]": {"HSE06": -50, "DD-r²SCAN": -53, "r²SCAN": -54}, "[1 -1 0]": {"HSE06": -4, "DD-r²SCAN": 12, "r²SCAN": 19}, "[1 0 -1], [0 1 -1]": {"HSE06": -34, "DD-r²SCAN": -28, "r²SCAN": -26}, "[0 1 1], [1 0 1]": {"HSE06": -51, "DD-r²SCAN": -52, "r²SCAN": -51}}}}, {"charge": -1, "net_spin_μB": 0, "structure_in_HSE06": {"point_group_within_0.04_Å": "3m", "in_words": "One Ni lies between the sites, with 6 Si at 2.31 to 2.37 Å. One Ga has 4 Si at 2.39 to 2.40 Å, and lies on a site of Si, which in the perfect crystal has 4 neighbours at a mean 2.35 Å.", "nearest_atoms_Å": ["Ga 0.90 -0.90 -0.90", "Ni -0.90 0.90 0.90", "Si -1.83 -0.99 1.83", "Si -1.83 1.83 -0.99", "Si 0.99 1.83 1.83", "Si -0.45 0.45 3.17", "Si -0.45 3.17 0.45", "Si -3.17 0.45 0.45", "Si 2.32 0.47 0.47", "Si -0.47 -2.32 0.47", "Si -0.47 0.47 -2.32", "Si 2.28 -2.28 -2.28"]}, "Bader_charges_and_volumes_in_HSE06": "Ni -0.28 e and 13.7 Å³; Ga +0.26 e and 17.8 Å³", "elastic_dipole_eV": {"HSE06": [4.2, 4.2, 4.2, 0.4, -0.4, -0.4], "DD-r²SCAN": [3.8, 3.8, 3.8, 0.6, -0.6, -0.6], "r²SCAN": [3.6, 3.6, 3.6, 0.5, -0.5, -0.5]}, "relaxation_volume_Å3": {"HSE06": 6.9, "DD-r²SCAN": 6.2, "r²SCAN": 6.0}, "relaxation_volume_with_the_Fermi_level_at_the_conduction_band_Å3": {"HSE06": 9.8, "DD-r²SCAN": 9.0, "r²SCAN": 8.9}, "slopes_of_the_formation_energy": {"meV_per_%_of_biaxial_strain": {"(0 0 1), (0 1 0), (1 0 0)": {"HSE06": -53, "DD-r²SCAN": -49, "r²SCAN": -46}}, "meV_per_%_of_strain_under_uniaxial_stress": {"[1 1 0], [1 0 1], [0 1 -1]": {"HSE06": -21, "DD-r²SCAN": -17, "r²SCAN": -16}, "[1 -1 0], [1 0 -1], [0 1 1]": {"HSE06": -29, "DD-r²SCAN": -29, "r²SCAN": -27}}}}], "levels": [{"transition": "(0/-1)", "above_the_valence_band_eV": {"HSE06": 0.66, "DD-r²SCAN": 0.56, "r²SCAN": 0.35}, "growth_of_its_distance_from_the_valence_band_meV_per_GPa": {"HSE06": -22, "DD-r²SCAN": -18, "r²SCAN": -17}, "growth_of_its_distance_from_the_conduction_band_meV_per_GPa": {"HSE06": 4, "DD-r²SCAN": 1, "r²SCAN": -1}}], "agreement_of_the_methods": "Each of the defect's volumes and slopes has 3 methods. Of the 14 that aren't close to zero, they differ on the sign of 2 (the uniaxial slope for the charge 0 on [1 -1 0] and the shift of (0/-1) from the conduction band), and their range is a median 15% of the largest size. They agree on the order of the charges' volumes.", "series_in_HSE06": {"hydrostatic_pressure": {"volume_change_%": [-1.5, 0.0, 1.5], "pressure_GPa": [1.52, 0.0, -1.42], "band_gap_eV": [1.109, 1.136, 1.162], "charge_0": {"change_in_formation_energy_meV": [97, 0, -94], "mean_distance_from_Ni_to_its_5_nearest_Si_Å": [2.325, 2.336, 2.346], "mean_distance_from_Ga_to_its_4_nearest_Si_Å": [2.445, 2.457, 2.47]}, "charge_-1": {"change_in_formation_energy_meV": [63, 0, -64], "mean_distance_from_Ni_to_its_6_nearest_Si_Å": [2.336, 2.336, 2.339], "mean_distance_from_Ga_to_its_4_nearest_Si_Å": [2.382, 2.394, 2.405]}, "(0/-1)_above_the_valence_band_eV": [0.63, 0.665, 0.695]}, "biaxial_strain_on_(0 0 1)_unless_another_is_named": {"strain_%": [-2.0, -1.0, 0.0, 1.0, 2.0], "stress_GPa": [-3.92, -1.9, 0.0, 1.8, 3.49], "volume_change_per_unit_strain": 1.26, "band_gap_eV": [0.89, 1.015, 1.136, 0.965, 0.799], "rise_of_the_valence_top_beyond_its_mean_slope_meV": [97, 46, 0, 86, 169], "what_spin–orbit_coupling_would_add_to_that_rise_meV": [0, 0, 0, -14, -16], "charge_0": {"plane": ["(0 0 1)", "(0 0 1)", null, "(0 1 0)", "(0 1 0)"], "change_in_formation_energy_meV": [108, 56, 0, -92, -183], "mean_distance_from_Ni_to_its_5_nearest_Si_Å": [2.311, 2.323, 2.336, 2.342, 2.349], "mean_distance_from_Ga_to_its_4_nearest_Si_Å": [2.44, 2.449, 2.457, 2.468, 2.48]}, "charge_-1": {"change_in_formation_energy_meV": [2, 6, 0, -140, -280], "mean_distance_from_Ni_to_its_6_nearest_Si_Å": [2.338, 2.337, 2.336, 2.338, 2.342], "mean_distance_from_Ga_to_its_4_nearest_Si_Å": [2.375, 2.384, 2.394, 2.404, 2.414]}, "(0/-1)_above_the_valence_band_eV": [0.56, 0.615, 0.665, 0.616, 0.568]}, "uniaxial_stress_along_[1 1 0]_unless_another_is_named": {"strain_%": [-1.0, 0.0, 1.0], "stress_GPa": [-1.76, 0.0, 1.7], "volume_change_per_unit_strain": 0.59, "band_gap_eV": [1.027, 1.136, 1.048], "rise_of_the_valence_top_beyond_its_mean_slope_meV": [74, 0, 40], "what_spin–orbit_coupling_would_add_to_that_rise_meV": [-13, 0, -5], "charge_0": {"direction": ["[1 -1 0]", null, "[0 1 1]"], "change_in_formation_energy_meV": [2, 0, -53], "mean_distance_from_Ni_to_its_5_nearest_Si_Å": [2.324, 2.336, 2.336], "mean_distance_from_Ga_to_its_4_nearest_Si_Å": [2.454, 2.457, 2.463]}, "charge_-1": {"direction": ["[1 1 0]", null, "[1 -1 0]"], "change_in_formation_energy_meV": [-53, 0, -71], "mean_distance_from_Ni_to_its_6_nearest_Si_Å": [2.332, 2.336, 2.334], "mean_distance_from_Ga_to_its_4_nearest_Si_Å": [2.389, 2.394, 2.398]}, "(0/-1)_above_the_valence_band_eV": [0.61, 0.665, 0.647]}}, "run_times": ["HSE06 relaxation and search for lower states of the perfect supercell, in the DFT code (256 atoms): 30 s on one H200.", "HSE06 relaxation and search for lower states, in the DFT code, 2 runs (257 atoms): 49 to 55 s each on one H100.", "HSE06 relaxations and searches for lower states under strain of the perfect supercell, in the DFT code, 3 runs (256 atoms): 59 to 105 s each on one H100.", "HSE06 relaxations and searches for lower states under strain of the perfect supercell, in the DFT code, 3 runs (256 atoms): 61 to 65 s each on one H200.", "HSE06 relaxations and searches for lower states under strain, in the DFT code, 2 runs (257 atoms): 328 to 330 s each on one H100.", "DD-r²SCAN relaxation and search for lower states of the perfect supercell, in the DFT code (256 atoms): 62 s on one H200.", "DD-r²SCAN relaxation and search for lower states, in the DFT code, 2 runs (257 atoms): 81 to 83 s each on one H100.", "r²SCAN relaxation and search for lower states of the perfect supercell, in the DFT code (256 atoms): 229 s on 16 vCPUs (AMD EPYC).", "r²SCAN relaxation and search for lower states, in the DFT code, 2 runs (257 atoms): 615 to 809 s each on 16 vCPUs (AMD EPYC 9755)."]}